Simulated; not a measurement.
{"material": "F-43m TmNiSb(110) on P2₁3 FeSi(110)", "family": "junctions of semiconductors and insulators", "design": {"substrate": "FeSi", "film": "TmNiSb", "fit": 1}, "method": "One abrupt interface between two stoichiometric slabs in vacuum, at 0 K, with the film strained to the substrate. Indices are on the axes of each space group's standard setting. Each crystal was relaxed beforehand in r²SCAN+rVV10 in VASP. The learned potential PET-MAD ranked its faces and endings, and with D3 chose the arrangement, and but for magnetic metals and some other magnets set the film's thinning and inner displacements and each slab's far face, which DFT holds as they are. r²SCAN+rVV10 in our DFT code (PAW, 480 eV, dipole correction) relaxed up to 6 Å on each side of the interface, and the same atoms of each slab alone, for up to three pairs of endings. The values are those of the pair with the highest work of separation less the cost of its two cuts, which is the potential's less what the bare slabs gain in DFT. Band edges are those of the unstrained bulk crystals in HSE06, plus any spin–orbit shift from r²SCAN in VASP, lined up by the atoms' potentials in each slab's middle, and followed to the interface along any field there.", "check_against_measurements": {"summary": "The valence offsets were compared with published measurements on 103 pairs, whatever face was measured, and the conduction offsets on 40, many of them derived from measured gaps. They were 0.91 and 0.93 eV off (root mean square). Half of the valence offsets were within 0.38 eV, but 19 missed by over 1 eV, and the worst by 3.9 eV. Sorted afterwards, those with a face that is said to be made neutral by a partly filled plane, or with a warning of a field, did no better than predicting no change, and those with a gap of over 6 eV were about 1.2 eV off. The work and the dipole are unchecked. About a fifth of the library was added after this comparison: most of its magnets, ordered alloys and semimetals, every crystal of over 24 atoms, and those with Pr, Nd or a noble gas.", "properties": {"valence offset": {"bar": "missed, with a mean error in a change of 0.92 eV, against a bar of 0.35 and 1.76 for predicting no change", "least_change_taken_as_resolved": "0.95 eV"}, "conduction offset": {"bar": "missed, with a mean error in a change of 0.70 eV, against a bar of 0.35 and 1.42 for predicting no change", "least_change_taken_as_resolved": "0.95 eV"}}}, "known_limit": "Where our DFT code holds a lanthanide's 4f shell in the core, it uses pslibrary's PAW files with an added f projector. That projector was set by agreement with VASP, so a repeat in VASP isn't wholly independent.", "warnings": ["FeSi is taken to have no magnetic order, and so has no spin here, whether or not r²SCAN would give it a moment.", "The 4f electrons of Tm are held in the core, as for a trivalent atom, by pslibrary's PAW files with an added f projector that was set by agreement with VASP.", "Nothing tests how far the two crystals would react in time, or whether this interface could be grown. Other faces, endings or oxygen contents can give very different values."], "caution": "Some of these results are doubtful; see the notes after them.", "substrate": {"formula": "FeSi", "space_group": "P2_13", "lattice_lengths_A": [4.399, 4.399, 4.399], "face": "(110)", "cells_in_the_ending": 1, "outer_planes_before_relaxing": "Si, FeSi at 0.6 Å, Fe₂ at 1.3 Å, FeSi at 2.1 Å", "on_the_relaxed_bare_face": "each element's outermost atom lies at a depth of 0.0 Å for Si and 0.6 Å for Fe", "hse06_gap_eV": 1.46, "r2scan_rvv10_gap_without_spin_orbit_coupling_eV": 0.33, "spin_orbit_coupling_included": false, "bare_ionisation_energy_eV": 5.96, "bare_electron_affinity_eV": 4.5}, "film": {"formula": "TmNiSb", "space_group": "F-43m", "lattice_lengths_A": [6.233, 6.233, 6.233], "face": "(110)", "cells_in_the_ending": 1, "outer_planes_before_relaxing": "TmNiSb, TmNiSb at 2.2 Å", "on_the_relaxed_bare_face": "each element's outermost atom lies at a depth of 0.0 Å for Sb, 0.1 Å for Tm and 0.3 Å for Ni", "note": "The lattice lengths are the unstrained crystal's, and the bare levels the strained film's.", "hse06_gap_eV": 0.38, "r2scan_rvv10_gap_without_spin_orbit_coupling_eV": 0.36, "spin_orbit_coupling_included": true, "bare_ionisation_energy_eV": 3.92, "bare_electron_affinity_eV": 3.54}, "fit": "1 cell of TmNiSb(110) on 1 of FeSi(110), with [1-10] along [001], in 27.4 Å² and 94 atoms; the film is strained by −0.2% and −0.2% in the plane and +0.2% along its normal", "values": {"valence_offset_eV": 0.26, "conduction_offset_eV": -0.82, "work_of_separation_J_per_m2": 3.3, "shortest_distance_across_A": 2.31, "interface_dipole_eV": -1.78, "alignment": "straddling (type I), with the lower conduction edge in TmNiSb and the higher valence edge in TmNiSb"}, "standard_errors": {}, "definitions": {"valence_offset_eV": "The film's valence edge less the substrate's.", "conduction_offset_eV": "The film's conduction edge less the substrate's.", "work_of_separation_J_per_m2": "The energy to part the interface into two relaxed slabs, with the film still strained.", "shortest_distance_across_A": "The shortest distance between an atom of the substrate and one of the film.", "interface_dipole_eV": "How far joining raises the film's levels against the substrate's, from where a common vacuum level puts them."}, "search": ["the learned potential PET-MAD, with D3's dispersion, relaxed 32 placings, and has a work of separation of 3.22 J/m² for this one", "FeSi ends, before relaxing and in one cell of its face, in Si, FeSi at 0.6 Å, Fe₂ at 1.3 Å, FeSi at 2.1 Å", "TmNiSb ends, before relaxing and in one cell of its face, in TmNiSb, TmNiSb at 2.2 Å", "the potential has no spin, and was given Y in place of Tm"], "other_endings": [], "bonding": "shortest distance across 2.31 Å (Ni–Si, the film's atom first); contacts within 1.17 times their covalent radii and 0.7 Å of both atoms' shortest: Ni–Si 3.7 per nm² at 2.31 Å, Sb–Fe 7.3 per nm² at 2.53–3.01 Å, Tm–Fe 7.3 per nm² at 2.64–3.06 Å, Sb–Si 3.7 per nm² at 2.74 Å, Ni–Fe 7.3 per nm² at 2.82–2.86 Å, Tm–Si 7.3 per nm² at 2.82–2.89 Å", "structure": {"cell_A": [[4.399, 0.0, 0.0], [0.0, 6.221, 0.0], [0.0, 0.0, 60.48]], "symbols": "Si Fe Si Fe Fe Fe Si Si Si Fe Si Fe Fe Fe Si Si Si Fe Si Fe Fe Fe Si Si Si Fe Si Fe Fe Fe Si Si Si Fe Si Fe Fe Fe Si Si Si Fe Si Fe Fe Fe Si Si Si Fe Si Fe Fe Fe Si Si Si Fe Si Fe Fe Fe Si Si Tm Ni Sb Tm Ni Sb Tm Ni Sb Tm Ni Sb Tm Ni Sb Tm Ni Sb Tm Ni Sb Tm Ni Sb Tm Ni Sb Tm Ni Sb", "substrate_atoms": 64, "positions_from_the_learned_potential_A": [[2.65, 6.09, 7.17], [0.47, 5.55, 7.75], [1.75, 3.68, 7.77], [3.93, 3.19, 8.4], [1.73, 1.53, 8.56], [2.7, 5.34, 9.3], [3.98, 1.02, 9.08], [0.41, 4.69, 9.83], [2.61, 3.08, 10.2], [0.48, 2.4, 10.77], [1.8, 0.59, 10.78], [3.91, 0.01, 11.49], [1.71, 4.66, 11.65], [2.69, 2.25, 12.33], [3.99, 4.09, 12.33], [0.4, 1.56, 12.89], [2.6, 0.0, 13.31], [0.5, 5.52, 13.88], [1.8, 3.68, 13.88], [3.9, 3.11, 14.58], [1.7, 1.56, 14.73], [2.7, 5.37, 15.44], [4.0, 0.99, 15.44], [0.4, 4.67, 16.0], [2.6, 3.11, 16.42], [0.5, 2.41, 16.99], [1.8, 0.57, 16.99], [3.9, 0.0, 17.69], [1.7, 4.67, 17.84], [2.7, 2.26, 18.55], [4.0, 4.1, 18.55], [0.4, 1.56, 19.11], [2.6, 0.0, 19.53], [0.5, 5.52, 20.1], [1.8, 3.68, 20.1], [3.9, 3.11, 20.8], [1.7, 1.56, 20.96], [2.7, 5.37, 21.66], [4.0, 0.99, 21.66], [0.4, 4.67, 22.22], [2.6, 3.11, 22.64], [0.5, 2.41, 23.21], [1.8, 0.57, 23.21], [3.9, 0.0, 23.91], [1.7, 4.67, 24.07], [2.7, 2.26, 24.77], [4.0, 4.1, 24.77], [0.4, 1.56, 25.34], [2.6, 0.0, 25.76], [0.49, 5.52, 26.31], [1.8, 3.68, 26.32], [3.91, 3.11, 27.02], [1.7, 1.55, 27.18], [2.68, 5.37, 27.86], [4.0, 0.97, 27.87], [0.41, 4.68, 28.42], [2.59, 3.09, 28.83], [0.49, 2.41, 29.42], [1.8, 0.56, 29.51], [3.9, 6.21, 30.07], [1.72, 4.63, 30.24], [2.67, 2.27, 31.0], [3.99, 4.09, 30.8], [0.42, 1.44, 31.49], [0.28, 4.42, 53.26], [2.48, 2.74, 53.06], [0.28, 1.31, 53.31], [2.48, 1.26, 50.97], [0.28, 5.89, 50.98], [2.48, 4.38, 51.0], [0.28, 4.37, 48.73], [2.48, 2.81, 48.73], [0.28, 1.26, 48.73], [2.48, 1.26, 46.52], [0.28, 5.92, 46.52], [2.48, 4.37, 46.52], [0.28, 4.37, 44.31], [2.48, 2.81, 44.31], [0.28, 1.26, 44.31], [2.48, 1.26, 42.1], [0.28, 5.92, 42.1], [2.48, 4.37, 42.1], [0.28, 4.37, 39.89], [2.48, 2.81, 39.89], [0.28, 1.26, 39.89], [2.48, 1.27, 37.68], [0.28, 5.9, 37.64], [2.47, 4.38, 37.6], [0.26, 4.44, 35.27], [2.47, 2.8, 35.4], [0.29, 1.33, 35.52], [2.57, 0.82, 33.31], [0.33, 5.43, 32.46], [2.4, 3.97, 33.0]], "relaxed_positions_A": [[2.65, 6.09, 7.17], [0.47, 5.55, 7.75], [1.75, 3.68, 7.77], [3.93, 3.19, 8.4], [1.73, 1.53, 8.56], [2.7, 5.34, 9.3], [3.98, 1.02, 9.08], [0.41, 4.69, 9.83], [2.61, 3.08, 10.2], [0.48, 2.4, 10.77], [1.8, 0.59, 10.78], [3.91, 0.01, 11.49], [1.71, 4.66, 11.65], [2.69, 2.25, 12.33], [3.99, 4.09, 12.33], [0.4, 1.56, 12.89], [2.6, 0.0, 13.31], [0.5, 5.52, 13.88], [1.8, 3.68, 13.88], [3.9, 3.11, 14.58], [1.7, 1.56, 14.73], [2.7, 5.37, 15.44], [4.0, 0.99, 15.44], [0.4, 4.67, 16.0], [2.6, 3.11, 16.42], [0.5, 2.41, 16.99], [1.8, 0.57, 16.99], [3.9, 0.0, 17.69], [1.7, 4.67, 17.84], [2.7, 2.26, 18.55], [4.0, 4.1, 18.55], [0.4, 1.56, 19.11], [2.6, 0.0, 19.53], [0.5, 5.52, 20.1], [1.8, 3.68, 20.1], [3.9, 3.11, 20.8], [1.7, 1.56, 20.96], [2.7, 5.37, 21.66], [4.0, 0.99, 21.66], [0.4, 4.67, 22.22], [2.6, 3.11, 22.64], [0.5, 2.41, 23.21], [1.8, 0.57, 23.21], [3.9, 0.0, 23.91], [1.7, 4.67, 24.07], [2.7, 2.26, 24.77], [4.0, 4.1, 24.77], [0.4, 1.56, 25.34], [2.6, 0.0, 25.76], [0.5, 5.53, 26.32], [1.79, 3.68, 26.32], [3.9, 3.13, 27.01], [1.7, 1.56, 27.17], [2.69, 5.39, 27.89], [4.0, 1.0, 27.88], [0.41, 4.71, 28.44], [2.58, 3.14, 28.82], [0.5, 2.46, 29.38], [1.8, 0.57, 29.52], [3.91, 6.25, 30.16], [1.7, 4.66, 30.3], [2.67, 2.3, 30.95], [3.96, 4.15, 30.83], [0.42, 1.61, 31.43], [0.29, 3.8, 52.91], [2.49, 2.13, 52.71], [0.29, 0.69, 52.96], [2.49, 0.64, 50.63], [0.29, 5.28, 50.64], [2.49, 3.76, 50.65], [0.29, 3.75, 48.38], [2.49, 2.19, 48.38], [0.29, 0.64, 48.38], [2.49, 0.64, 46.18], [0.29, 5.3, 46.18], [2.49, 3.75, 46.18], [0.29, 3.75, 43.97], [2.49, 2.19, 43.97], [0.29, 0.64, 43.97], [2.49, 0.64, 41.76], [0.29, 5.3, 41.76], [2.49, 3.75, 41.76], [0.29, 3.75, 39.55], [2.49, 2.19, 39.55], [0.29, 0.64, 39.55], [2.5, 0.62, 37.35], [0.29, 5.3, 37.34], [2.48, 3.74, 37.35], [0.26, 3.77, 35.15], [2.49, 2.17, 35.19], [0.32, 0.65, 35.13], [2.58, 0.51, 32.88], [0.35, 5.25, 32.7], [2.43, 3.69, 33.05]], "largest_force_eV_per_A": 0.019}, "notes_on_the_results": {"warnings": ["Alone, the slab of FeSi has states deep in its gap, as a face that isn't fully reconstructed does. Its bare levels, the dipole and the work may therefore be far from a real surface's, and so may the line-up where the crystals hardly bond.", "The slab of TmNiSb carries a field, by which its levels are put 0.13 eV lower at the interface than in its middle. The values are less sure for that."]}, "run_times": ["structure search with the learned potential PET-MAD and D3 (94 atoms): 210 s on 16 vCPUs (AMD EPYC).", "r²SCAN+rVV10 potentials and edges of a bulk crystal in our DFT code, 2 runs (3 to 8 atoms): 6 to 7 s each on 16 vCPUs (AMD EPYC).", "HSE06 band edges of a bulk crystal in our DFT code (8 atoms): 10 s on 16 vCPUs (AMD EPYC).", "HSE06 band edges of a bulk crystal in our DFT code (3 atoms): 15 s on 16 vCPUs (AMD EPYC).", "r²SCAN+rVV10 relaxation of a slab in our DFT code, 3 runs (30 to 94 atoms): 51 to 1,777 s each on 16 vCPUs (AMD EPYC, Intel Xeon).", "r²SCAN+rVV10 single point of a slab in our DFT code, 3 runs (30 to 94 atoms): 32 to 220 s each on 16 vCPUs (AMD EPYC)."]}